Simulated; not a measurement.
{"formula": "HgB4O6F2", "space_group": "P-1", "property": "band gap", "method": {"name": "HSE06, without phonons or spin–orbit coupling, but for the values that name the coupling", "program": "dft", "known_error": "In our tests on crystals other than halides to which it gave 4 to 6 eV, HSE06 missed 14 measured band gaps by 0.4 eV on average, nearly always too narrow, and 28 edges of absorption by as much, either way."}, "notes": ["The change that spin–orbit coupling makes to the gap is from HSE06 made self-consistent with it.", "Coordinates of k are in the reciprocal axes of the conventional cell."], "caution": "The crystal's structure or ground state is in some doubt; see the notes after the results.", "structure": {"cell": {"a": 5.995, "b": 6.402, "c": 9.527, "alpha": 106.33, "beta": 97.66, "gamma": 116.88}, "sites": [["Hg", "2i", 0.1202, 0.4554, 0.2606], ["B", "2i", 0.0493, 0.2191, 0.8445], ["B", "2i", 0.2808, 0.0308, 0.7139], ["B", "2i", 0.3034, 0.3909, 0.6587], ["B", "2i", 0.4336, 0.1369, 0.2575], ["O", "2i", 0.1283, 0.0332, 0.8061], ["O", "2i", 0.1245, 0.3809, 0.7519], ["O", "2i", 0.2285, 0.8995, 0.1835], ["O", "2i", 0.3265, 0.8324, 0.6851], ["O", "2i", 0.3789, 0.2042, 0.6501], ["O", "2i", 0.4383, 0.3613, 0.2764], ["F", "2i", 0.1785, 0.3841, 1.001], ["F", "2i", 0.1771, 0.3508, 0.51]], "relaxed_in": "r²SCAN", "starting_structure": "a guess, made by putting other elements into another crystal's structure, and relaxing or resizing it with learned potentials"}, "values": {"band_gap_eV": 4.95, "gap_type": "indirect", "valence_top_at": "zone-boundary point k = (0, 0.5, −0.5)", "conduction_bottom_at": "Γ", "least_direct_gap_eV": 5.13, "least_direct_gap_at": "Γ", "band_gap_with_spin_orbit_eV": 4.95, "least_direct_gap_with_spin_orbit_eV": 5.09}, "ground_state": {"method": "r²SCAN", "program": "dft", "energy_above_hull_meV_per_atom": 0, "band_gap_eV": 3.61, "band_gap_with_spin_orbit_eV": 3.62, "magnetic_order": "none"}, "notes_on_the_results": {"notes": ["The remaining notes are on the crystal's structure and ground state.", "The crystal's relaxation moved far from the starting structure."]}, "run_times": {"this_property": ["HSE06 single point with band energies, 2 runs (26 atoms, 18 k-points): 17 s (bands at 1 k-point) and 33 s (bands at 8 k-points) on 16 vCPUs (Intel Xeon).", "HSE06+SOC single point with band energies (26 atoms, 18 k-points, bands at 1 k-point): 65 s on 32 vCPUs (Intel Xeon).", "Together these used 48 vCPU-minutes."]}}